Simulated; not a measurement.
{"subject": "Diffusion of the O interstitial, at charge -2, along the Σ5 (310)[001] symmetric tilt boundary of MgO (rock salt)", "series": ["Interstitials diffusing along the Σ5 (310)[001] symmetric tilt boundary of MgO (rock salt), in which the moving element or its charge changes", "Diffusion of the O interstitial, at charge -2, along grain boundaries of MgO (rock salt), in which the boundary changes"], "method": "Plane-wave PAW r²SCAN, at a cutoff of 540 eV, with no spin–orbit coupling, zero-point energy, tunnelling or entropy. The periodic cell has 392 sites and one defect, 10.7 Å from its images. Its size is fixed, as are the atoms at its second boundary, 17.8 Å away. The perfect crystal's cell has 128 sites, and meshes that are about as dense. A learned potential proposed the defect's forms and the hops between them, some of several atoms at once, within about 4.5 Å of the boundary. An optimiser of ours then relaxed on r²SCAN's forces the forms that might be lowest, and the forms and saddles of the lowest routes, aiming at 0.03 eV/Å, on 2 k-points and with a Gaussian smearing of 0.01 eV. Those runs had no spin. For some lesser hop it found only a path that stays under the route's top, and no saddle. Hops in which atoms pass from site to site in a ring round the cell were left out. Each relaxed hop was traced from end to end, in steps that move no atom by more than about 0.7 Å, so a short one may have no points but its ends and its top. No frequencies were calculated. Each energy is a single point on 2 k-points, with a search for lower electronic states, extrapolated from a smearing of 0.01 eV. In the hybrids that search is the program's lighter one. The other methods are such single points on r²SCAN's deciding structures, on 2 k-points, scaled to their own volume of MgO: HSE06 (510 eV, lengths × 0.9995), DD-PBE0 (510 eV, lengths × 0.9958) and PBEsol (510 eV, lengths × 1.0027). Lengths, charges and moments are r²SCAN's. DD-PBE0 is a dielectric-dependent hybrid, whose share of exact exchange, 0.333, is one over r²SCAN's electronic permittivity of the host. The cell's charge is fixed, on a uniform background, with no correction for its images. Levels are means over the k-points, counted from the perfect crystal's valence edge. One with little share near the defect is the host's. The cell's charge bends the bands, and so shifts them by tenths of an eV or more. A route is a chain of hops that carries the defect on without end, at least partly along the named direction, and its migration barrier is its highest point over that defect's lowest form. Of the host's atoms only O was sent from site to site, so forms and routes with antisites weren't sought, though any that turned up count. They could raise or lower the barrier. The clean boundary has the crystal's composition, and a strongly bound defect may mean that a real one doesn't. Each migration barrier counts from the lowest state in its own cell, so where the boundary binds the mover it can have a higher one than the crystal and still carry more.", "known_errors": "In random cases with a gap, a second search, twice as hard and on another potential, changed the easiest direction's value by 0.14 eV on average (10% of the mean value), and by over 0.1 eV in 2 of 12, and the other direction's by 0.05 eV on average (3% of the mean value), and by over 0.1 eV in 1 of 10. In tests, mostly of metals' grain boundaries, a new search in a cell of about twice the area changed the easiest direction's value by 0.15 eV on average (8% of the mean value), and by over 0.1 eV in 7 of 12, and the other direction's by 0.13 eV on average (6% of the mean value), and by over 0.1 eV in 3 of 11. One ordered boundary or interface at 0 K isn't a real one, which is more disordered and has many routes.", "lab_check": "This sort missed its lab check, of migration barriers in oxides. The mean error of r²SCAN was 2.69 eV for 6 measured activation energies, none in HfO₂ (75% of their size, with all of ours too low). Differences between movers in one oxide were off by 2.33 eV, or 166% of their measured size. A measured one can include the cost of forming the defect, which a migration barrier doesn't.", "clean_boundary": {"method": "r²SCAN", "crystal": "rock salt", "sigma": 5, "disorientation_deg": 36.87, "energy_J_m2": 1.704, "excess_volume_A": 1.29, "work_of_separation_J_m2": 1.51, "roomiest_hole_radius_A": 2.68, "roomiest_hole_radius_in_the_bulk_A": 1.82, "repeat_in_coincidence_cells": 1, "found_by": "A search of 465 trials on interatomic potentials, ranked by the learned PET-MAD, varied the grains' slide, the boundary's number of atoms and its repeat, at the crystal's composition. r²SCAN relaxed the lowest candidates, and this is the lowest of those that ended soundly, or the simplest that ties with it."}, "gap_of_the_perfect_crystal_eV": {"r²SCAN": 5.69, "HSE06": 6.56, "DD-PBE0": 8.27, "PBEsol": 4.62}, "in_the_perfect_crystal": [{"defect": "the O interstitial", "searched": {"PET-MAD": {"starts": 64, "forms": 2, "paths": 72}, "r²SCAN": {"forms": 1, "paths": 1, "further_tops_looked_at": 5}}, "forms": [{"form": "A", "O_atom_farthest_off_a_site": {"neighbours_A": {"Mg": [1.83, 1.83, 1.83, 1.83], "O": [2.29, 2.29, 2.29, 2.29]}, "next_atom_beyond_those_A": 3.51, "Voronoi_volume_A3": 7.1, "from_the_nearest_O_site_A": 1.82, "Bader_charge_e": -1.67}, "host_atoms_well_off_their_sites": 1, "levels": {"r²SCAN": {"highest_filled": {"eV": 2.7, "share_near_the_defect": 0.91}, "lowest_empty": {"eV": 6.47, "share_near_the_defect": 0.04}}, "HSE06": {"highest_filled": {"eV": 2.6, "share_near_the_defect": 0.91}, "lowest_empty": {"eV": 7.36, "share_near_the_defect": 0.04}}}, "over_the_lowest_form_eV": {"r²SCAN": 0.0}}], "main_hops": [{"hop": 1, "between_forms": ["A", "A"], "atoms_that_move_A": [["O", 2.2], ["O", 1.75], ["O", 1.75]], "O_at_the_top": {"neighbours_A": {"Mg": [1.82, 1.82, 1.82]}, "next_atom_beyond_those_A": 2.18, "Voronoi_volume_A3": 8.3, "Bader_charge_e": -1.68}, "levels": {"r²SCAN": {"highest_filled": {"eV": 3.2, "share_near_the_defect": 0.98}, "lowest_empty": {"eV": 6.49, "share_near_the_defect": 0.22}}, "HSE06": {"highest_filled": {"eV": 3.14, "share_near_the_defect": 0.98}, "lowest_empty": {"eV": 7.38, "share_near_the_defect": 0.22}}}, "top_over_its_two_ends_eV": {"r²SCAN": [0.34, 0.34]}, "top_over_the_lowest_form_eV": {"r²SCAN": 0.34}}], "lowest_route_in_any_direction": {"hops_in_a_repeat": 1, "repeat_A": 5.94, "highest_hop": 1, "migration_barrier_eV": {"r²SCAN": 0.34, "HSE06": 0.33, "DD-PBE0": 0.34, "PBEsol": 0.32}}}], "at_the_boundary": [{"defect": "the O interstitial", "searched": {"PET-MAD": {"starts": 288, "forms": 56, "paths": 186}, "r²SCAN": {"forms": 12, "paths": 6, "further_tops_looked_at": 23}}, "forms": [{"form": "A", "O_atom_farthest_off_a_site": {"height_A": 0.2, "neighbours_A": {"Mg": [1.93, 1.98, 1.99]}, "next_atom_beyond_those_A": 2.76, "Voronoi_volume_A3": 15.6, "from_the_nearest_O_site_A": 2.64, "Bader_charge_e": -1.68}, "host_atoms_well_off_their_sites": 2, "levels": {"r²SCAN": {"highest_filled": {"eV": 1.98, "share_near_the_defect": 0.92}, "lowest_empty": {"eV": 4.11, "share_near_the_defect": 0.0}}, "HSE06": {"highest_filled": {"eV": 1.99, "share_near_the_defect": 0.92}, "lowest_empty": {"eV": 5.09, "share_near_the_defect": 0.0}}}, "over_the_lowest_form_eV": {"r²SCAN": 0.0}}, {"form": "B", "O_atom_farthest_off_a_site": {"height_A": 0.34, "neighbours_A": {"Mg": [1.93, 1.98, 1.99]}, "next_atom_beyond_those_A": 2.76, "Voronoi_volume_A3": 15.6, "from_the_nearest_O_site_A": 2.64, "Bader_charge_e": -1.68}, "host_atoms_well_off_their_sites": 2, "levels": {"r²SCAN": {"highest_filled": {"eV": 1.96, "share_near_the_defect": 0.92}, "lowest_empty": {"eV": 4.1, "share_near_the_defect": 0.0}}, "HSE06": {"highest_filled": {"eV": 1.98, "share_near_the_defect": 0.92}, "lowest_empty": {"eV": 5.09, "share_near_the_defect": 0.0}}}, "over_the_lowest_form_eV": {"r²SCAN": 0.0}}, {"form": "C", "O_atom_farthest_off_a_site": {"height_A": 0.07, "neighbours_A": {"Mg": [2.1, 2.1, 2.11, 2.11], "O": [2.67, 2.68, 2.72, 2.72]}, "next_atom_beyond_those_A": 3.48, "Voronoi_volume_A3": 14.5, "from_the_nearest_O_site_A": 2.54, "Bader_charge_e": -1.69}, "host_atoms_well_off_their_sites": 1, "levels": {"r²SCAN": {"highest_filled": {"eV": 1.67, "share_near_the_defect": 0.94}, "lowest_empty": {"eV": 4.1, "share_near_the_defect": 0.0}}}, "over_the_lowest_form_eV": {"r²SCAN": 0.16}}, {"form": "D", "O_atom_farthest_off_a_site": {"height_A": 0.07, "neighbours_A": {"Mg": [2.1, 2.1, 2.11, 2.11], "O": [2.68, 2.68, 2.72, 2.72]}, "next_atom_beyond_those_A": 3.48, "Voronoi_volume_A3": 14.5, "from_the_nearest_O_site_A": 2.53, "Bader_charge_e": -1.69}, "host_atoms_well_off_their_sites": 1, "levels": {"r²SCAN": {"highest_filled": {"eV": 1.66, "share_near_the_defect": 0.94}, "lowest_empty": {"eV": 4.1, "share_near_the_defect": 0.0}}}, "over_the_lowest_form_eV": {"r²SCAN": 0.17}}, {"form": "E", "O_atom_farthest_off_a_site": {"height_A": 0.08, "neighbours_A": {"Mg": [1.97, 1.98, 2.09]}, "next_atom_beyond_those_A": 2.78, "Voronoi_volume_A3": 15.1, "from_the_nearest_O_site_A": 2.59, "Bader_charge_e": -1.68}, "host_atoms_well_off_their_sites": 2, "levels": {"r²SCAN": {"highest_filled": {"eV": 2.3, "share_near_the_defect": 0.96}, "lowest_empty": {"eV": 4.11, "share_near_the_defect": 0.0}}}, "over_the_lowest_form_eV": {"r²SCAN": 0.33}}, {"form": "F", "O_atom_farthest_off_a_site": {"height_A": 0.22, "neighbours_A": {"Mg": [1.96, 1.99, 2.09]}, "next_atom_beyond_those_A": 2.77, "Voronoi_volume_A3": 15.1, "from_the_nearest_O_site_A": 2.58, "Bader_charge_e": -1.68}, "host_atoms_well_off_their_sites": 2, "levels": {"r²SCAN": {"highest_filled": {"eV": 2.31, "share_near_the_defect": 0.96}, "lowest_empty": {"eV": 4.1, "share_near_the_defect": 0.0}}}, "over_the_lowest_form_eV": {"r²SCAN": 0.33}}, {"form": "G", "O_atom_farthest_off_a_site": {"height_A": 3.13, "neighbours_A": {"O": [1.43]}, "next_atom_beyond_those_A": 1.93, "Voronoi_volume_A3": 8.3, "from_the_nearest_O_site_A": 0.77, "Bader_charge_e": -0.9}, "levels": {"r²SCAN": {"highest_filled": {"eV": 4.53, "share_near_the_defect": 0.0}, "lowest_empty": {"eV": 4.83, "share_near_the_defect": 0.12}}}, "over_the_lowest_form_eV": {"r²SCAN": 6.62}}], "main_hops": [{"hop": 1, "between_forms": ["C", "B"], "atoms_that_move_A": [["O", 1.26]], "O_at_the_top": {"height_A": 0.11, "neighbours_A": {"Mg": [1.97, 2.09, 2.28]}, "next_atom_beyond_those_A": 2.58, "Voronoi_volume_A3": 15.2, "Bader_charge_e": -1.68}, "levels": {"r²SCAN": {"highest_filled": {"eV": 2.28, "share_near_the_defect": 0.96}, "lowest_empty": {"eV": 4.1, "share_near_the_defect": 0.0}}}, "top_over_its_two_ends_eV": {"r²SCAN": [0.23, 0.39]}, "top_over_the_lowest_form_eV": {"r²SCAN": 0.39}}, {"hop": 2, "between_forms": ["D", "B"], "atoms_that_move_A": [["O", 1.26]], "O_at_the_top": {"height_A": 0.11, "neighbours_A": {"Mg": [1.97, 2.1, 2.25]}, "next_atom_beyond_those_A": 2.58, "Voronoi_volume_A3": 15.1, "Bader_charge_e": -1.68}, "levels": {"r²SCAN": {"highest_filled": {"eV": 2.25, "share_near_the_defect": 0.96}, "lowest_empty": {"eV": 4.1, "share_near_the_defect": 0.0}}}, "top_over_its_two_ends_eV": {"r²SCAN": [0.23, 0.39]}, "top_over_the_lowest_form_eV": {"r²SCAN": 0.39}}, {"hop": 3, "between_forms": ["A", "D"], "atoms_that_move_A": [["O", 1.26]], "O_at_the_top": {"height_A": 0.03, "neighbours_A": {"Mg": [1.97, 2.1, 2.26]}, "next_atom_beyond_those_A": 2.57, "Voronoi_volume_A3": 15.2, "Bader_charge_e": -1.68}, "levels": {"r²SCAN": {"highest_filled": {"eV": 2.26, "share_near_the_defect": 0.96}, "lowest_empty": {"eV": 4.1, "share_near_the_defect": 0.0}}, "HSE06": {"highest_filled": {"eV": 2.2, "share_near_the_defect": 0.96}, "lowest_empty": {"eV": 5.09, "share_near_the_defect": 0.0}}}, "top_over_its_two_ends_eV": {"r²SCAN": [0.4, 0.23]}, "top_over_the_lowest_form_eV": {"r²SCAN": 0.4}}, {"hop": 4, "between_forms": ["A", "C"], "atoms_that_move_A": [["O", 1.26]], "O_at_the_top": {"height_A": 0.03, "neighbours_A": {"Mg": [1.97, 2.09, 2.28]}, "next_atom_beyond_those_A": 2.58, "Voronoi_volume_A3": 15.2, "Bader_charge_e": -1.68}, "levels": {"r²SCAN": {"highest_filled": {"eV": 2.28, "share_near_the_defect": 0.96}, "lowest_empty": {"eV": 4.11, "share_near_the_defect": 0.0}}, "HSE06": {"highest_filled": {"eV": 2.22, "share_near_the_defect": 0.96}, "lowest_empty": {"eV": 5.09, "share_near_the_defect": 0.0}}}, "top_over_its_two_ends_eV": {"r²SCAN": [0.4, 0.23]}, "top_over_the_lowest_form_eV": {"r²SCAN": 0.4}}, {"hop": 5, "between_forms": ["C", "F"], "atoms_that_move_A": [["O", 3.65], ["O", 2.63], ["Mg", 0.96]], "O_at_the_top": {"height_A": 0.15, "neighbours_A": {"Mg": [1.82, 1.92, 1.95, 2.1]}, "next_atom_beyond_those_A": 2.45, "Voronoi_volume_A3": 11.2, "Bader_charge_e": -1.7}, "levels": {"r²SCAN": {"highest_filled": {"eV": 2.22, "share_near_the_defect": 0.95}, "lowest_empty": {"eV": 4.11, "share_near_the_defect": 0.0}}, "HSE06": {"highest_filled": {"eV": 2.12, "share_near_the_defect": 0.94}, "lowest_empty": {"eV": 5.09, "share_near_the_defect": 0.0}}}, "top_over_its_two_ends_eV": {"r²SCAN": [2.62, 2.46]}, "top_over_the_lowest_form_eV": {"r²SCAN": 2.79}}], "lowest_route_along_[001]": {"hops_in_a_repeat": 4, "repeat_A": {"[001]": 4.2, "[1-30]": 0.0}, "highest_hop": 4, "migration_barrier_eV": {"r²SCAN": 0.4, "HSE06": 0.42, "DD-PBE0": 0.42, "PBEsol": 0.35}}, "lowest_route_along_[1-30]": {"hops_in_a_repeat": 3, "repeat_A": {"[001]": 0.0, "[1-30]": 6.65}, "highest_hop": 5, "migration_barrier_eV": {"r²SCAN": 2.79, "HSE06": 2.65, "DD-PBE0": 2.74, "PBEsol": 2.52}}}], "result": {"in the perfect crystal": {"migration_barrier_eV": {"r²SCAN": 0.34, "HSE06": 0.33, "DD-PBE0": 0.34, "PBEsol": 0.32}}, "along [001]": {"migration_barrier_eV": {"r²SCAN": 0.4, "HSE06": 0.42, "DD-PBE0": 0.42, "PBEsol": 0.35}}, "along [1-30]": {"migration_barrier_eV": {"r²SCAN": 2.79, "HSE06": 2.65, "DD-PBE0": 2.74, "PBEsol": 2.52}}, "easiest_direction_less_the_perfect_crystal_eV": {"r²SCAN": 0.06, "HSE06": 0.09, "DD-PBE0": 0.08, "PBEsol": 0.03}, "agreement": "In r²SCAN, HSE06 and DD-PBE0 the migration barrier is higher along the boundary. In PBEsol the difference is within 0.05 eV of zero. They span 0.06 eV, or 67% of the largest. A charged cell gives no segregation energy, so this doesn't say whether the boundary carries more or less than the crystal. A barrier can be higher only because the defect is bound.", "log10_rates": {"about": "The common logarithm of (kT/h) exp(−E/kT), per second, with that migration barrier as E. The prefactor is assumed, and entropies and correlation are left out, so it may be off by a few powers of ten. It's for a defect that is already there.", "at_400_C": {"easiest direction": {"r²SCAN": 10.2, "HSE06": 10.0, "DD-PBE0": 10.0, "PBEsol": 10.5, "spread": 0.5}, "perfect crystal": {"r²SCAN": 10.6, "HSE06": 10.7, "DD-PBE0": 10.6, "PBEsol": 10.8, "spread": 0.2}}, "at_1000_C": {"easiest direction": {"r²SCAN": 11.8, "HSE06": 11.8, "DD-PBE0": 11.8, "PBEsol": 12.0, "spread": 0.2}, "perfect crystal": {"r²SCAN": 12.1, "HSE06": 12.1, "DD-PBE0": 12.1, "PBEsol": 12.2, "spread": 0.1}}}}, "structures": {"of": "the O interstitial, at the boundary, relaxed in r²SCAN", "cell_A": [[8.4075, 6.6467, 0.0], [-8.4075, 6.6467, 0.0], [-2.1019, -1.9943, 35.1555]], "boundary_at_z_A": 17.58, "symbols": "Mg Mg Mg Mg Mg Mg Mg Mg Mg Mg Mg Mg Mg Mg Mg Mg O O O O O O O O O O O O O O O O Mg Mg Mg Mg Mg Mg Mg Mg Mg Mg Mg Mg Mg Mg Mg Mg Mg Mg Mg Mg Mg Mg Mg Mg Mg Mg Mg Mg Mg Mg Mg Mg Mg Mg Mg Mg Mg Mg Mg Mg Mg Mg Mg Mg Mg Mg Mg Mg Mg Mg Mg Mg Mg Mg Mg Mg Mg Mg Mg Mg Mg Mg Mg Mg Mg Mg Mg Mg Mg Mg Mg Mg Mg Mg Mg Mg Mg Mg Mg Mg Mg Mg Mg Mg Mg Mg Mg Mg Mg Mg Mg Mg Mg Mg Mg Mg Mg Mg Mg Mg Mg Mg Mg Mg Mg Mg Mg Mg Mg Mg Mg Mg Mg Mg Mg Mg Mg Mg Mg Mg Mg Mg Mg Mg Mg Mg Mg Mg Mg Mg Mg Mg Mg Mg Mg Mg Mg Mg Mg Mg Mg Mg Mg Mg Mg Mg Mg Mg Mg Mg Mg Mg Mg Mg Mg Mg Mg Mg Mg Mg Mg Mg Mg Mg Mg Mg Mg Mg Mg Mg Mg Mg Mg Mg Mg Mg Mg Mg Mg Mg O O O O O O O O O O O O O O O O O O O O O O O O O O O O O O O O O O O O O O O O O O O O O O O O O O O O O O O O O O O O O O O O O O O O O O O O O O O O O O O O O O O O O O O O O O O O O O O O O O O O O O O O O O O O O O O O O O O O O O O O O O O O O O O O O O O O O O O O O O O O O O O O O O O O O O O O O O O O O O O O O O O O O O O O O O O O O O O O O O O O O", "lowest_form_A": [[-2.1, 7.08, 0.72], [-4.2, 11.87, 1.44], [-4.2, 9.88, 33.19], [-2.1, 5.09, 33.92], [2.1, 0.43, 0.72], [0.0, 5.23, 1.44], [0.0, 3.23, 33.19], [2.1, -1.56, 33.92], [2.1, 7.08, 0.72], [0.0, 11.87, 1.44], [0.0, 9.88, 33.19], [2.1, 5.09, 33.92], [6.31, 7.08, 0.72], [4.2, 11.87, 1.44], [4.2, 9.88, 33.19], [6.31, 5.09, 33.92], [-4.2, 7.12, 0.73], [-2.1, 11.86, 1.4], [-2.1, 9.86, 33.23], [-4.2, 5.13, 33.91], [0.0, 0.47, 0.73], [2.1, 5.21, 1.4], [2.1, 3.22, 33.23], [0.0, -1.52, 33.91], [0.0, 7.12, 0.73], [2.1, 11.86, 1.4], [2.1, 9.86, 33.23], [0.0, 5.13, 33.91], [4.2, 7.12, 0.73], [6.31, 11.86, 1.4], [6.31, 9.86, 33.23], [4.2, 5.13, 33.91], [-2.1, 9.99, 2.12], [-4.2, 7.99, 2.59], [-2.1, 12.6, 3.39], [-4.2, 10.6, 4.06], [-2.1, 8.61, 4.7], [-4.2, 6.62, 5.35], [-2.1, 11.26, 6.04], [-4.2, 9.26, 6.7], [-2.1, 7.27, 7.36], [-4.2, 11.91, 8.03], [-2.1, 9.91, 8.7], [-4.2, 7.92, 9.36], [-2.1, 12.56, 10.04], [-4.2, 10.57, 10.69], [-2.1, 8.57, 11.34], [-4.21, 6.56, 12.03], [-2.1, 11.21, 12.74], [-4.19, 9.24, 13.32], [-2.1, 7.25, 13.99], [-4.19, 11.84, 14.83], [-2.1, 9.87, 15.51], [-4.21, 8.0, 15.91], [-2.1, 6.11, 16.65], [-4.15, 6.36, 18.61], [-2.1, 8.77, 18.59], [-4.18, 10.06, 20.01], [-2.1, 12.04, 20.5], [-4.14, 7.43, 21.23], [-2.1, 9.35, 21.95], [-4.2, 11.38, 22.59], [-2.1, 6.7, 23.28], [-4.2, 8.7, 23.94], [-2.1, 10.7, 24.59], [-4.21, 6.04, 25.26], [-2.1, 8.03, 25.93], [-4.2, 10.02, 26.59], [-2.1, 5.36, 27.26], [-4.2, 7.35, 27.92], [-2.1, 9.34, 28.58], [-4.2, 11.34, 29.27], [-2.1, 6.67, 29.92], [-4.2, 8.65, 30.56], [-2.1, 10.65, 31.24], [-4.2, 6.01, 32.04], [-2.1, 8.01, 32.5], [2.1, 3.34, 2.12], [0.0, 1.34, 2.59], [2.1, 5.96, 3.39], [0.0, 3.95, 4.06], [2.1, 1.96, 4.7], [0.0, -0.02, 5.35], [2.1, 4.61, 6.04], [0.0, 2.61, 6.7], [2.1, 0.62, 7.36], [0.0, 5.27, 8.03], [2.1, 3.27, 8.69], [-0.0, 1.27, 9.36], [2.11, 5.92, 10.03], [0.0, 3.92, 10.69], [2.1, 1.92, 11.34], [-0.01, -0.09, 12.04], [2.11, 4.58, 12.69], [-0.01, 2.58, 13.32], [2.09, 0.59, 14.0], [0.0, 5.22, 14.8], [2.09, 3.2, 15.24], [-0.06, 1.31, 15.95], [2.1, -0.5, 16.69], [-0.01, -0.35, 18.63], [2.11, 1.53, 19.32], [-0.0, 3.4, 20.02], [2.09, 5.4, 20.48], [0.0, 0.76, 21.28], [2.11, 2.75, 21.95], [-0.01, 4.75, 22.59], [2.11, 0.07, 23.24], [0.0, 2.07, 23.94], [2.1, 4.06, 24.59], [0.0, -0.61, 25.26], [2.1, 1.38, 25.92], [0.0, 3.37, 26.6], [2.1, -1.28, 27.26], [0.0, 0.7, 27.92], [2.1, 2.69, 28.58], [0.0, 4.69, 29.28], [2.1, 0.02, 29.92], [0.0, 2.0, 30.56], [2.1, 4.0, 31.24], [0.0, -0.63, 32.04], [2.1, 1.37, 32.5], [2.1, 9.99, 2.12], [0.0, 7.99, 2.59], [2.1, 12.6, 3.39], [0.0, 10.6, 4.06], [2.1, 8.61, 4.7], [0.0, 6.62, 5.35], [2.1, 11.26, 6.04], [0.0, 9.26, 6.7], [2.1, 7.27, 7.36], [-0.0, 11.91, 8.03], [2.1, 9.91, 8.69], [0.0, 7.92, 9.36], [2.1, 12.56, 10.03], [-0.0, 10.57, 10.69], [2.1, 8.57, 11.34], [0.0, 6.56, 12.03], [2.1, 11.23, 12.69], [-0.02, 9.24, 13.32], [2.11, 7.23, 14.0], [-0.01, 11.84, 14.83], [2.11, 9.85, 15.24], [0.0, 8.0, 15.91], [2.11, 6.15, 16.69], [-0.05, 6.36, 18.61], [2.09, 8.18, 19.32], [-0.03, 10.05, 20.01], [2.11, 12.05, 20.48], [-0.07, 7.43, 21.23], [2.09, 9.4, 21.95], [-0.0, 11.38, 22.59], [2.09, 6.72, 23.24], [-0.0, 8.7, 23.94], [2.1, 10.7, 24.59], [0.0, 6.04, 25.26], [2.1, 8.03, 25.92], [0.0, 10.02, 26.59], [2.1, 5.36, 27.26], [0.0, 7.35, 27.92], [2.1, 9.34, 28.58], [0.0, 11.34, 29.27], [2.1, 6.67, 29.92], [0.0, 8.65, 30.56], [2.1, 10.65, 31.24], [0.0, 6.01, 32.04], [2.1, 8.01, 32.5], [6.31, 9.99, 2.12], [4.2, 7.99, 2.59], [6.31, 12.6, 3.39], [4.2, 10.6, 4.06], [6.31, 8.61, 4.7], [4.2, 6.62, 5.35], [6.31, 11.26, 6.04], [4.2, 9.26, 6.7], [6.31, 7.26, 7.36], [4.2, 11.91, 8.03], [6.31, 9.91, 8.7], [4.21, 7.91, 9.36], [6.31, 12.56, 10.03], [4.2, 10.57, 10.69], [6.31, 8.56, 11.35], [4.22, 6.56, 12.04], [6.31, 11.23, 12.69], [4.21, 9.23, 13.32], [6.31, 7.19, 14.07], [4.2, 11.87, 14.8], [6.31, 9.85, 15.25], [4.26, 7.96, 15.95], [6.31, 5.61, 16.87], [4.22, 6.3, 18.63], [6.31, 8.18, 19.32], [4.21, 10.05, 20.02], [6.31, 12.12, 20.45], [4.2, 7.41, 21.28], [6.31, 9.41, 21.96], [4.21, 11.4, 22.59], [6.31, 6.72, 23.25], [4.2, 8.71, 23.94], [6.31, 10.7, 24.6], [4.2, 6.04, 25.26], [6.31, 8.03, 25.93], [4.2, 10.02, 26.6], [6.31, 5.36, 27.26], [4.2, 7.35, 27.92], [6.31, 9.34, 28.58], [4.2, 11.34, 29.28], [6.31, 6.67, 29.92], [4.2, 8.65, 30.56], [6.31, 10.65, 31.24], [4.2, 6.01, 32.04], [6.31, 8.01, 32.5], [-4.2, 9.97, 2.07], [-2.1, 7.98, 2.59], [-4.2, 12.61, 3.38], [-2.1, 10.6, 4.06], [-4.2, 8.6, 4.67], [-2.1, 6.62, 5.34], [-4.2, 11.26, 6.02], [-2.1, 9.26, 6.68], [-4.2, 7.26, 7.34], [-2.1, 11.92, 8.0], [-4.2, 9.91, 8.66], [-2.1, 7.91, 9.33], [-4.2, 12.57, 9.99], [-2.1, 10.57, 10.65], [-4.21, 8.57, 11.31], [-2.1, 6.56, 12.0], [-4.21, 11.23, 12.65], [-2.1, 9.22, 13.28], [-4.22, 7.22, 13.96], [-2.1, 10.33, 17.38], [-4.27, 9.86, 15.23], [-2.1, 7.91, 15.9], [-4.22, 6.1, 16.65], [-2.1, 6.3, 18.59], [-4.22, 8.24, 19.22], [-2.1, 10.08, 20.13], [-4.22, 12.06, 20.54], [-2.1, 7.35, 21.41], [-4.21, 9.39, 21.99], [-2.1, 11.4, 22.65], [-4.21, 6.71, 23.3], [-2.1, 8.71, 23.99], [-4.21, 10.7, 24.63], [-2.1, 6.04, 25.3], [-4.2, 8.03, 25.96], [-2.1, 10.02, 26.62], [-4.2, 5.36, 27.29], [-2.1, 7.35, 27.95], [-4.2, 9.34, 28.6], [-2.1, 11.34, 29.29], [-4.2, 6.66, 29.96], [-2.1, 8.65, 30.57], [-4.2, 10.65, 31.25], [-2.1, 6.01, 32.04], [-4.2, 7.99, 32.56], [0.0, 3.32, 2.07], [2.1, 1.33, 2.59], [0.0, 5.96, 3.38], [2.1, 3.96, 4.06], [0.0, 1.96, 4.67], [2.1, -0.02, 5.34], [0.0, 4.62, 6.02], [2.1, 2.61, 6.68], [0.0, 0.62, 7.34], [2.1, 5.27, 8.0], [-0.0, 3.27, 8.67], [2.1, 1.27, 9.33], [0.0, 5.92, 10.0], [2.1, 3.92, 10.65], [-0.0, 1.92, 11.31], [2.1, -0.08, 12.0], [-0.0, 4.58, 12.66], [2.08, 2.58, 13.27], [-0.0, 0.58, 13.98], [2.1, 5.23, 14.76], [-0.0, 3.23, 15.28], [2.08, 1.35, 15.95], [0.03, -0.57, 16.68], [2.11, -0.37, 18.65], [0.01, 1.54, 19.31], [2.09, 3.42, 20.0], [-0.01, 5.41, 20.51], [2.12, 0.76, 21.3], [0.0, 2.76, 21.99], [2.1, 4.74, 22.62], [0.01, 0.07, 23.28], [2.1, 2.06, 23.97], [0.0, 4.05, 24.63], [2.1, -0.61, 25.29], [0.0, 1.38, 25.95], [2.1, 3.37, 26.62], [0.0, -1.29, 27.29], [2.1, 0.7, 27.95], [0.0, 2.69, 28.6], [2.1, 4.69, 29.29], [0.0, 0.02, 29.96], [2.1, 2.01, 30.57], [0.0, 4.0, 31.25], [2.1, -0.64, 32.04], [0.0, 1.34, 32.56], [0.0, 9.97, 2.07], [2.1, 7.98, 2.59], [0.0, 12.61, 3.38], [2.1, 10.6, 4.06], [0.0, 8.6, 4.67], [2.1, 6.62, 5.34], [0.0, 11.26, 6.02], [2.1, 9.26, 6.68], [0.0, 7.26, 7.34], [2.1, 11.92, 8.0], [0.0, 9.91, 8.66], [2.1, 7.91, 9.33], [-0.0, 12.57, 9.99], [2.1, 10.57, 10.65], [0.0, 8.57, 11.31], [2.11, 6.56, 12.0], [0.01, 11.23, 12.65], [2.12, 9.23, 13.27], [0.01, 7.22, 13.96], [2.11, 11.87, 14.76], [0.06, 9.86, 15.23], [2.12, 8.0, 15.96], [0.01, 6.1, 16.65], [2.09, 6.27, 18.65], [0.01, 8.24, 19.22], [2.11, 10.07, 20.0], [0.01, 12.06, 20.54], [2.09, 7.41, 21.3], [0.01, 9.39, 21.99], [2.11, 11.39, 22.62], [0.01, 6.71, 23.3], [2.1, 8.71, 23.97], [0.0, 10.7, 24.63], [2.1, 6.04, 25.29], [0.0, 8.03, 25.96], [2.1, 10.02, 26.62], [0.0, 5.36, 27.29], [2.1, 7.35, 27.95], [0.0, 9.34, 28.6], [2.1, 11.34, 29.29], [0.0, 6.66, 29.96], [2.1, 8.65, 30.57], [0.0, 10.65, 31.25], [2.1, 6.01, 32.04], [0.0, 7.99, 32.56], [4.2, 9.97, 2.07], [6.31, 7.98, 2.59], [4.2, 12.61, 3.38], [6.31, 10.6, 4.06], [4.2, 8.6, 4.67], [6.31, 6.62, 5.34], [4.2, 11.26, 6.02], [6.31, 9.26, 6.68], [4.2, 7.26, 7.34], [6.31, 11.92, 8.0], [4.2, 9.91, 8.67], [6.31, 7.91, 9.33], [4.2, 12.57, 10.0], [6.31, 10.57, 10.66], [4.21, 8.57, 11.31], [6.31, 6.56, 12.0], [4.2, 11.23, 12.66], [6.31, 9.24, 13.28], [4.21, 7.22, 13.98], [6.31, 11.85, 14.76], [4.2, 9.88, 15.28], [6.31, 8.01, 15.97], [4.18, 6.08, 16.68], [6.31, 6.32, 18.72], [4.19, 8.19, 19.31], [6.31, 10.07, 19.99], [4.22, 12.06, 20.51], [6.31, 7.42, 21.32], [4.2, 9.4, 21.99], [6.31, 11.36, 22.65], [4.2, 6.72, 23.28], [6.31, 8.7, 23.98], [4.2, 10.7, 24.63], [6.31, 6.04, 25.29], [4.2, 8.03, 25.95], [6.31, 10.02, 26.62], [4.2, 5.36, 27.29], [6.31, 7.35, 27.95], [4.2, 9.34, 28.6], [6.31, 11.34, 29.29], [4.2, 6.66, 29.96], [6.31, 8.65, 30.57], [4.2, 10.65, 31.25], [6.31, 6.01, 32.04], [4.2, 7.99, 32.56], [-2.1, -1.43, 14.73]], "top_of_the_easiest_route_A": [[-2.1, 7.08, 0.72], [-4.2, 11.87, 1.44], [-4.2, 9.88, 33.19], [-2.1, 5.09, 33.92], [2.1, 0.43, 0.72], [0.0, 5.23, 1.44], [0.0, 3.23, 33.19], [2.1, -1.56, 33.92], [2.1, 7.08, 0.72], [0.0, 11.87, 1.44], [0.0, 9.88, 33.19], [2.1, 5.09, 33.92], [6.31, 7.08, 0.72], [4.2, 11.87, 1.44], [4.2, 9.88, 33.19], [6.31, 5.09, 33.92], [-4.2, 7.12, 0.73], [-2.1, 11.86, 1.4], [-2.1, 9.86, 33.23], [-4.2, 5.13, 33.91], [0.0, 0.47, 0.73], [2.1, 5.21, 1.4], [2.1, 3.22, 33.23], [0.0, -1.52, 33.91], [0.0, 7.12, 0.73], [2.1, 11.86, 1.4], [2.1, 9.86, 33.23], [0.0, 5.13, 33.91], [4.2, 7.12, 0.73], [6.31, 11.86, 1.4], [6.31, 9.86, 33.23], [4.2, 5.13, 33.91], [-2.1, 9.99, 2.12], [-4.21, 7.99, 2.59], [-2.11, 12.61, 3.39], [-4.21, 10.61, 4.07], [-2.11, 8.61, 4.7], [-4.21, 6.63, 5.36], [-2.11, 11.27, 6.05], [-4.22, 9.27, 6.71], [-2.11, 7.28, 7.37], [-4.22, 11.93, 8.04], [-2.12, 9.93, 8.7], [-4.22, 7.93, 9.37], [-2.12, 12.57, 10.05], [-4.22, 10.59, 10.7], [-2.12, 8.59, 11.35], [-4.22, 6.58, 12.04], [-2.13, 11.21, 12.77], [-4.2, 9.25, 13.33], [-2.13, 7.3, 14.0], [-4.23, 11.86, 14.83], [-2.23, 9.93, 15.73], [-4.22, 8.05, 15.98], [-2.11, 6.13, 16.65], [-4.17, 6.31, 18.63], [-2.09, 8.55, 18.74], [-3.99, 10.12, 19.52], [-2.07, 12.02, 20.5], [-4.12, 7.47, 21.22], [-2.11, 9.34, 21.94], [-4.17, 11.34, 22.52], [-2.09, 6.69, 23.26], [-4.19, 8.7, 23.93], [-2.09, 10.69, 24.58], [-4.19, 6.03, 25.25], [-2.09, 8.02, 25.92], [-4.19, 10.01, 26.58], [-2.09, 5.36, 27.25], [-4.19, 7.34, 27.92], [-2.09, 9.34, 28.58], [-4.2, 11.33, 29.27], [-2.09, 6.66, 29.92], [-4.2, 8.65, 30.56], [-2.1, 10.64, 31.24], [-4.2, 6.01, 32.04], [-2.1, 8.01, 32.5], [2.1, 3.35, 2.12], [-0.0, 1.34, 2.59], [2.1, 5.96, 3.39], [-0.01, 3.96, 4.07], [2.09, 1.97, 4.71], [-0.01, -0.02, 5.36], [2.09, 4.62, 6.05], [-0.01, 2.62, 6.71], [2.09, 0.63, 7.37], [-0.01, 5.28, 8.04], [2.09, 3.28, 8.7], [-0.02, 1.28, 9.37], [2.09, 5.93, 10.04], [-0.02, 3.94, 10.7], [2.08, 1.94, 11.35], [-0.03, -0.08, 12.06], [2.09, 4.6, 12.7], [-0.03, 2.6, 13.33], [2.08, 0.61, 14.02], [-0.02, 5.24, 14.81], [2.07, 3.22, 15.25], [-0.05, 1.33, 15.96], [2.09, -0.48, 16.69], [-0.0, -0.36, 18.64], [2.13, 1.52, 19.32], [0.02, 3.39, 20.0], [2.13, 5.36, 20.45], [0.03, 0.76, 21.28], [2.18, 2.76, 21.9], [0.02, 4.74, 22.57], [2.13, 0.07, 23.23], [0.03, 2.06, 23.92], [2.13, 4.04, 24.57], [0.02, -0.61, 25.25], [2.12, 1.37, 25.92], [0.02, 3.37, 26.58], [2.11, -1.29, 27.25], [0.01, 0.69, 27.92], [2.11, 2.69, 28.57], [0.01, 4.68, 29.27], [2.11, 0.02, 29.92], [0.01, 2.0, 30.56], [2.11, 4.0, 31.24], [0.0, -0.64, 32.04], [2.1, 1.36, 32.5], [2.1, 9.99, 2.12], [-0.0, 7.99, 2.59], [2.1, 12.61, 3.39], [-0.01, 10.61, 4.07], [2.09, 8.61, 4.7], [-0.01, 6.63, 5.36], [2.09, 11.27, 6.05], [-0.01, 9.27, 6.71], [2.09, 7.28, 7.37], [-0.02, 11.92, 8.04], [2.09, 9.93, 8.7], [-0.02, 7.93, 9.37], [2.08, 12.58, 10.04], [-0.02, 10.58, 10.71], [2.08, 8.59, 11.36], [-0.02, 6.59, 12.04], [2.08, 11.25, 12.71], [-0.07, 9.27, 13.36], [2.08, 7.26, 14.0], [-0.04, 11.86, 14.84], [2.08, 9.88, 15.26], [-0.02, 8.01, 15.92], [2.1, 6.17, 16.68], [-0.02, 6.33, 18.62], [2.11, 8.16, 19.32], [0.01, 10.03, 20.04], [2.13, 12.04, 20.48], [-0.04, 7.41, 21.24], [2.12, 9.38, 21.96], [0.01, 11.37, 22.59], [2.12, 6.7, 23.22], [0.02, 8.69, 23.93], [2.12, 10.7, 24.58], [0.02, 6.03, 25.25], [2.12, 8.02, 25.91], [0.01, 10.01, 26.59], [2.12, 5.35, 27.25], [0.01, 7.34, 27.92], [2.11, 9.33, 28.57], [0.01, 11.33, 29.27], [2.11, 6.66, 29.92], [0.01, 8.65, 30.56], [2.11, 10.64, 31.24], [0.0, 6.01, 32.04], [2.1, 8.01, 32.5], [6.3, 9.99, 2.12], [4.2, 7.99, 2.59], [6.3, 12.61, 3.39], [4.2, 10.61, 4.07], [6.3, 8.61, 4.71], [4.2, 6.63, 5.36], [6.3, 11.27, 6.05], [4.19, 9.27, 6.71], [6.29, 7.27, 7.37], [4.19, 11.92, 8.04], [6.29, 9.93, 8.7], [4.19, 7.93, 9.37], [6.29, 12.58, 10.04], [4.19, 10.59, 10.7], [6.29, 8.58, 11.36], [4.19, 6.58, 12.05], [6.29, 11.25, 12.71], [4.18, 9.26, 13.33], [6.28, 7.22, 14.05], [4.19, 11.9, 14.82], [6.29, 9.86, 15.26], [4.21, 8.0, 15.94], [6.25, 5.91, 16.79], [4.22, 6.3, 18.61], [6.32, 8.17, 19.33], [4.22, 10.04, 20.02], [6.32, 12.1, 20.46], [4.22, 7.39, 21.26], [6.33, 9.4, 21.95], [4.23, 11.39, 22.58], [6.32, 6.71, 23.24], [4.22, 8.7, 23.93], [6.32, 10.69, 24.59], [4.22, 6.02, 25.24], [6.32, 8.02, 25.92], [4.22, 10.01, 26.59], [6.32, 5.36, 27.25], [4.22, 7.34, 27.91], [6.32, 9.33, 28.57], [4.21, 11.33, 29.27], [6.31, 6.66, 29.92], [4.21, 8.65, 30.56], [6.31, 10.64, 31.24], [4.21, 6.01, 32.04], [6.31, 8.01, 32.5], [-4.21, 9.97, 2.08], [-2.1, 7.98, 2.6], [-4.21, 12.61, 3.38], [-2.11, 10.61, 4.07], [-4.21, 8.61, 4.68], [-2.11, 6.63, 5.35], [-4.21, 11.27, 6.03], [-2.11, 9.27, 6.69], [-4.22, 7.27, 7.35], [-2.12, 11.93, 8.01], [-4.22, 9.93, 8.68], [-2.12, 7.93, 9.34], [-4.22, 12.58, 10.01], [-2.12, 10.58, 10.66], [-4.23, 8.58, 11.32], [-2.12, 6.58, 12.01], [-4.23, 11.25, 12.66], [-2.13, 9.23, 13.26], [-4.23, 7.24, 13.98], [-2.75, 10.18, 17.61], [-4.31, 9.88, 15.2], [-2.1, 7.94, 15.92], [-4.22, 6.12, 16.66], [-2.09, 6.33, 18.6], [-4.21, 8.17, 19.26], [-2.01, 10.05, 20.13], [-4.18, 12.04, 20.47], [-2.08, 7.34, 21.38], [-4.18, 9.37, 22.02], [-2.08, 11.39, 22.63], [-4.19, 6.69, 23.29], [-2.08, 8.7, 23.98], [-4.19, 10.69, 24.62], [-2.08, 6.03, 25.29], [-4.19, 8.02, 25.95], [-2.09, 10.02, 26.62], [-4.19, 5.35, 27.28], [-2.09, 7.34, 27.94], [-4.19, 9.34, 28.6], [-2.09, 11.33, 29.29], [-4.2, 6.66, 29.95], [-2.1, 8.65, 30.56], [-4.2, 10.65, 31.25], [-2.1, 6.0, 32.04], [-4.2, 7.99, 32.55], [-0.0, 3.33, 2.08], [2.1, 1.33, 2.6], [-0.0, 5.97, 3.38], [2.1, 3.96, 4.07], [-0.01, 1.96, 4.68], [2.09, -0.02, 5.35], [-0.01, 4.62, 6.03], [2.09, 2.62, 6.69], [-0.01, 0.63, 7.35], [2.09, 5.28, 8.01], [-0.02, 3.28, 8.68], [2.08, 1.28, 9.34], [-0.02, 5.93, 10.01], [2.08, 3.94, 10.66], [-0.02, 1.94, 11.33], [2.08, -0.07, 12.02], [-0.02, 4.6, 12.67], [2.06, 2.6, 13.28], [-0.02, 0.59, 13.99], [2.07, 5.25, 14.76], [-0.03, 3.24, 15.29], [2.06, 1.37, 15.97], [-0.01, -0.56, 16.68], [2.11, -0.4, 18.64], [0.02, 1.53, 19.3], [2.1, 3.42, 19.92], [0.01, 5.4, 20.5], [2.13, 0.75, 21.29], [0.03, 2.75, 21.97], [2.12, 4.73, 22.58], [0.02, 0.06, 23.27], [2.12, 2.05, 23.96], [0.02, 4.04, 24.62], [2.12, -0.62, 25.28], [0.02, 1.37, 25.95], [2.12, 3.36, 26.62], [0.01, -1.29, 27.28], [2.11, 0.69, 27.94], [0.01, 2.69, 28.6], [2.11, 4.68, 29.29], [0.01, 0.01, 29.95], [2.11, 2.0, 30.56], [0.0, 4.0, 31.25], [2.1, -0.64, 32.04], [0.0, 1.34, 32.55], [-0.0, 9.97, 2.08], [2.1, 7.98, 2.6], [-0.0, 12.61, 3.38], [2.1, 10.61, 4.07], [-0.01, 8.61, 4.68], [2.09, 6.63, 5.35], [-0.01, 11.27, 6.03], [2.09, 9.27, 6.69], [-0.01, 7.28, 7.35], [2.09, 11.93, 8.01], [-0.01, 9.93, 8.68], [2.09, 7.93, 9.34], [-0.02, 12.58, 10.01], [2.08, 10.59, 10.67], [-0.02, 8.58, 11.32], [2.08, 6.58, 12.01], [-0.02, 11.24, 12.69], [2.08, 9.26, 13.3], [-0.01, 7.25, 13.98], [2.09, 11.89, 14.78], [0.0, 9.9, 15.32], [2.09, 8.02, 15.95], [0.0, 6.11, 16.65], [2.1, 6.27, 18.64], [0.03, 8.22, 19.2], [2.13, 10.05, 20.0], [0.03, 12.05, 20.54], [2.11, 7.39, 21.28], [0.04, 9.37, 22.0], [2.12, 11.38, 22.61], [0.03, 6.69, 23.28], [2.13, 8.7, 23.96], [0.02, 10.69, 24.62], [2.12, 6.03, 25.28], [0.02, 8.02, 25.95], [2.12, 10.01, 26.62], [0.02, 5.35, 27.28], [2.12, 7.34, 27.94], [0.01, 9.34, 28.6], [2.11, 11.33, 29.29], [0.01, 6.66, 29.95], [2.11, 8.65, 30.56], [0.0, 10.65, 31.25], [2.11, 6.0, 32.04], [0.0, 7.99, 32.55], [4.2, 9.97, 2.08], [6.3, 7.98, 2.6], [4.2, 12.61, 3.38], [6.3, 10.61, 4.07], [4.2, 8.61, 4.68], [6.3, 6.63, 5.35], [4.19, 11.27, 6.03], [6.29, 9.27, 6.69], [4.19, 7.28, 7.35], [6.29, 11.93, 8.01], [4.19, 9.93, 8.68], [6.29, 7.92, 9.35], [4.18, 12.58, 10.01], [6.29, 10.58, 10.67], [4.19, 8.59, 11.33], [6.29, 6.58, 12.03], [4.18, 11.24, 12.67], [6.28, 9.25, 13.3], [4.18, 7.25, 13.98], [6.29, 11.87, 14.77], [4.19, 9.9, 15.29], [6.28, 7.99, 15.99], [4.16, 6.15, 16.66], [6.32, 6.32, 18.69], [4.21, 8.18, 19.29], [6.32, 10.07, 19.98], [4.23, 12.04, 20.5], [6.32, 7.41, 21.31], [4.22, 9.39, 21.98], [6.32, 11.36, 22.63], [4.22, 6.7, 23.25], [6.32, 8.7, 23.96], [4.22, 10.69, 24.62], [6.32, 6.04, 25.28], [4.22, 8.02, 25.94], [6.32, 10.01, 26.62], [4.22, 5.35, 27.28], [6.32, 7.34, 27.94], [4.21, 9.33, 28.6], [6.32, 11.33, 29.28], [4.21, 6.66, 29.95], [6.31, 8.65, 30.56], [4.21, 10.65, 31.25], [6.31, 6.0, 32.04], [4.21, 7.99, 32.55], [-2.14, -1.42, 14.79]]}, "run_times": ["search for forms and paths on the learned potential PET-MAD (393 atoms): 21,234 s on 16 vCPUs (AMD EPYC).", "r²SCAN relaxations of forms, paths and saddles in the DFT code, 80 runs (393 atoms): 158 to 7,030 s each on 16 vCPUs (AMD EPYC, Intel Xeon).", "search for forms and paths on the learned potential PET-MAD, 10 runs (129 to 393 atoms): 2 to 7,236 s each on 8 vCPUs (AMD EPYC, Intel Xeon).", "r²SCAN single point, with a search for lower electronic states, in the DFT code, 8 runs (393 atoms): 273 to 677 s each on 32 vCPUs (AMD EPYC, Intel Xeon).", "r²SCAN single point, with a search for lower electronic states, in the DFT code, 4 runs (393 atoms): 25 to 31 s each on one H100.", "HSE06 stresses of the perfect crystal, for its lattice, in the DFT code (2 atoms): 10 s on 16 vCPUs (Intel Xeon).", "HSE06 single point, with a search for lower electronic states, in the DFT code, 5 runs (393 atoms): 92 to 96 s each on one H100.", "r²SCAN electronic permittivity of the perfect crystal (2 atoms): 8 s on 16 vCPUs (Intel Xeon).", "DD-PBE0 stresses of the perfect crystal, for its lattice, in the DFT code (2 atoms): 11 s on 16 vCPUs (AMD EPYC).", "DD-PBE0 single point, with a search for lower electronic states, in the DFT code, 5 runs (393 atoms): 129 to 135 s each on one H100.", "PBEsol stresses of the perfect crystal, for its lattice, in the DFT code (2 atoms): 7 s on 16 vCPUs (Intel Xeon).", "PBEsol single point, with a search for lower electronic states, in the DFT code, 5 runs (393 atoms): 18 to 23 s each on one H100.", "r²SCAN single point, with a search for lower electronic states, in the DFT code (392 atoms): 20 s on one H200.", "HSE06 single point, with a search for lower electronic states, in the DFT code, 4 runs (128 to 392 atoms): 18 to 90 s each on one H200.", "DD-PBE0 single point, with a search for lower electronic states, in the DFT code, 4 runs (128 to 392 atoms): 20 to 123 s each on one H200.", "PBEsol single point, with a search for lower electronic states, in the DFT code (392 atoms): 17 s on one H200.", "r²SCAN band edges of the perfect crystal (2 atoms): 8 s on 16 vCPUs (Intel Xeon).", "HSE06 band edges of the perfect crystal (2 atoms): 7 s on 16 vCPUs (Intel Xeon).", "DD-PBE0 band edges of the perfect crystal (2 atoms): 8 s on 16 vCPUs (AMD EPYC).", "PBEsol band edges of the perfect crystal (2 atoms): 5 s on 16 vCPUs (Intel Xeon).", "r²SCAN relaxations of forms, paths and saddles in the DFT code, 9 runs (129 atoms): 114 to 2,712 s each on 8 vCPUs (AMD EPYC).", "r²SCAN single point, with a search for lower electronic states, in the DFT code, 3 runs (128 to 129 atoms): 201 to 267 s each on 8 vCPUs (AMD EPYC).", "PBEsol single point, with a search for lower electronic states, in the DFT code, 3 runs (128 to 129 atoms): 93 to 144 s each on 8 vCPUs (AMD EPYC, Intel Xeon)."]}